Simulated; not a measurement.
{"series": "Core-level shifts of the host's atoms around a guest on a site of P next to a vacancy of P in zinc-blende InP", "what_changes": "the guest and the charge, and with them at times the shape or the kind of site", "about": "These values are gathered from the members' own records, and the series may have further members that aren't given here. A pair of members is compared in the methods that have both. The methods disagree on it if two put it in opposite orders, each by more than any stated margin, and it's otherwise too close to tell if one is within that margin. Signs are counted likewise. A percentage is null where the mean size is within the margin. Agreement between methods doesn't show that they're right.", "quantities": [{"quantity": "the In 3d shift of the defect's own In, or else of the one whose bonds it changes most, or if our count of bonds finds none, of the one within 5.5 Å that has the largest initial-state shift, against its own site in the perfect crystal (or, if it's on none, the mean of the sites), in eV", "methods_and_checks": ["Each is a ΔSCF shift in VASP, with a whole core hole, on r²SCAN's structure in a cell of 216 sites, and is positive for a higher binding energy. A small v is a vacancy. This method missed its lab check: r²SCAN's shifts of hosts' atoms were a mean 56% off those measured for the same bonds at surfaces, at interfaces and in films, mostly too large at charged defects and too small at neutral ones, and its shifts of guests were 89% off. That of Si–H in silicon had the wrong sign, and no metal's line was checked. With one k-point, atoms that should be alike beside a deep defect in silicon can differ in their places and shifts, and the most shifted of them is the one given. This host's narrow gap probably gives it the same error."], "members": [{"member": "C_P–v_P(+2)", "note": "The In is on or near a site of its own, 2.2 Å from the nearest part of the defect, and has 1 C at 2.17 Å, 2 P at 2.55 Å and 1 In at 3.38 Å.", "r²SCAN": 0.71, "HSE06": 0.77, "PBEsol": 0.68}, {"member": "C_P–v_P(0)", "note": "The In is on or near a site of its own, 2.2 Å from the nearest part of the defect, and has 1 C at 2.18 Å and 2 P at 2.55 to 2.56 Å.", "r²SCAN": 0.25, "HSE06": 0.3, "PBEsol": 0.22}, {"member": "N_P–v_P(+1)", "note": "The In is on or near a site of its own, 2.2 Å from the nearest part of the defect, and has 1 N at 2.18 Å and 2 P at 2.53 to 2.54 Å. With the hole the lowest empty level lies only 0.20 eV in PBEsol above the highest filled one, at this k-point. So some charge may have fallen towards that hole, or another final state may lie close by, and this shift is less sure.", "r²SCAN": 0.89, "HSE06": 0.98, "PBEsol": 0.79}, {"member": "N_P–v_P(+3)", "note": "The In is on or near a site of its own, 2.2 Å from the nearest part of the defect, and has 1 N at 2.16 Å, 2 P at 2.53 Å and 1 In at 3.40 Å. With the hole the lowest empty level lies only 0.18 eV in PBEsol above the highest filled one, at this k-point. So some charge may have fallen towards that hole, or another final state may lie close by, and this shift is less sure.", "r²SCAN": 1.38, "HSE06": 1.48, "PBEsol": 1.28}, {"member": "N_P–v_P(-1)", "note": "The In is on or near a site of its own, 2.3 Å from the nearest part of the defect, and has 1 N at 2.28 Å, 2 P at 2.63 to 2.76 Å and 1 In at 3.10 Å.", "r²SCAN": -0.47, "HSE06": -0.45, "PBEsol": -0.49}], "agreement": {"margin": 0.1, "all methods": {"on_each_member's_sign": {"agree": 5, "disagree": 0}, "on_each_pair's_order": {"agree": 10, "disagree": 0}}, "HSE06 against r²SCAN": {"on_each_member's_sign": {"agree": 5, "disagree": 0}, "on_each_pair's_order": {"agree": 10, "disagree": 0}, "mean_difference": 0.064, "mean_absolute_difference_as_percent_of_the_mean_size": 8.6, "mean_absolute_difference_in_changes_between_members_as_percent_of_their_mean_size": 4.6}, "PBEsol against r²SCAN": {"on_each_member's_sign": {"agree": 5, "disagree": 0}, "on_each_pair's_order": {"agree": 10, "disagree": 0}, "mean_difference": -0.056, "mean_absolute_difference_as_percent_of_the_mean_size": 7.6, "mean_absolute_difference_in_changes_between_members_as_percent_of_their_mean_size": 5.3}}}, {"quantity": "the P 2p shift of any P that is bonded to H, or else of the defect's own P, or else of the one whose bonds it changes most, or if our count of bonds finds none, of the one within 5.5 Å that has the largest initial-state shift, against its own site in the perfect crystal (or, if it's on none, the mean of the sites), in eV", "methods_and_checks": ["Each is a ΔSCF shift in VASP, with a whole core hole, on r²SCAN's structure in a cell of 216 sites, and is positive for a higher binding energy. A small v is a vacancy. This method missed its lab check: r²SCAN's shifts of hosts' atoms were a mean 56% off those measured for the same bonds at surfaces, at interfaces and in films, mostly too large at charged defects and too small at neutral ones, and its shifts of guests were 89% off. That of Si–H in silicon had the wrong sign, and no metal's line was checked. In our tests on a few gas molecules, the frozen core of this PAW file for P made P 2p shifts about 8% larger than all-electron ΔSCF's in PySCF. With one k-point, atoms that should be alike beside a deep defect in silicon can differ in their places and shifts, and the most shifted of them is the one given. This host's narrow gap probably gives it the same error."], "members": [{"member": "C_P–v_P(+2)", "note": "The P is on or near a site of its own, 4.2 Å from the nearest part of the defect, and has 4 In at 2.49 to 2.61 Å. It was chosen for its initial-state shift.", "r²SCAN": 0.62, "HSE06": 0.64, "PBEsol": 0.58}, {"member": "C_P–v_P(0)", "note": "The P is on or near a site of its own, 4.2 Å from the nearest part of the defect, and has 4 In at 2.53 to 2.59 Å. It was chosen for its initial-state shift.", "r²SCAN": 0.15, "HSE06": 0.16, "PBEsol": 0.12}, {"member": "N_P–v_P(+1)", "note": "The P is on or near a site of its own, 4.1 Å from the nearest part of the defect, and has 4 In at 2.54 to 2.60 Å. It was chosen for its initial-state shift.", "r²SCAN": 0.4, "HSE06": 0.42, "PBEsol": 0.36}, {"member": "N_P–v_P(+3)", "note": "The P is on or near a site of its own, 4.1 Å from the nearest part of the defect, and has 4 In at 2.53 to 2.61 Å. It was chosen for its initial-state shift.", "r²SCAN": 0.81, "HSE06": 0.84, "PBEsol": 0.76}, {"member": "N_P–v_P(-1)", "note": "The P is on or near a site of its own, 4.1 Å from the nearest part of the defect, and has 4 In at 2.54 to 2.63 Å. It was chosen for its initial-state shift.", "r²SCAN": -0.45, "HSE06": -0.46, "PBEsol": -0.43}], "agreement": {"margin": 0.1, "all methods": {"on_each_member's_sign": {"agree": 5, "disagree": 0}, "on_each_pair's_order": {"agree": 10, "disagree": 0}}, "HSE06 against r²SCAN": {"on_each_member's_sign": {"agree": 5, "disagree": 0}, "on_each_pair's_order": {"agree": 10, "disagree": 0}, "mean_difference": 0.014, "mean_absolute_difference_as_percent_of_the_mean_size": 3.7, "mean_absolute_difference_in_changes_between_members_as_percent_of_their_mean_size": 3.0}, "PBEsol against r²SCAN": {"on_each_member's_sign": {"agree": 5, "disagree": 0}, "on_each_pair's_order": {"agree": 10, "disagree": 0}, "mean_difference": -0.028, "mean_absolute_difference_as_percent_of_the_mean_size": 7.4, "mean_absolute_difference_in_changes_between_members_as_percent_of_their_mean_size": 5.0}}}]}